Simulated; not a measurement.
{"title": "Na dissolved in Ti₃SiC₂", "series": ["Guests in Ti₃SiC₂, between the sites", "Guests in Ti₃SiC₂, on the Si site", "Guests in Ti₃SiC₂, on the Ti site", "Na in conducting carbides, between the sites", "Na in conducting carbides, on a metal's site", "Na in conducting carbides, on a non-metal's site"], "method": "Plane-wave PAW DFT in our DFT code, in a neutral periodic cell of the ideal crystal, of fixed size, at 0 K, with no zero-point energy or spin–orbit coupling. The learned potential PET-OMat-S 1.0 proposed starting structures, and gives none of the values. r²SCAN relaxed them with quicker settings: a 2×2×2 k-mesh, a smearing of 0.2 eV, coarser grids, larger cores for a host's late metals, and plane waves that fade out around 390 eV. r²SCAN's energies are single points at those structures, on a 6×6×4 mesh (interpolated from a coarser one) with that cutoff at 390 eV and a search for lower electronic and magnetic states, and are extrapolated from a smearing of 0.1 eV to none. PBEsol, RPBE and optB86b-vdW gave single points on the coarse mesh, with spin only where r²SCAN has moments and with those structures stretched to each one's own lattice, and take r²SCAN's correction for the mesh.", "definitions": "A solution energy is that of putting one guest atom in the crystal, and is positive where that costs energy. The guest comes from body-centred cubic Na. A removed host atom joins its own pure element (hexagonal close-packed Ti; diamond-cubic Si; diamond), so energies for different sites aren't for one equilibrium. A relaxation volume is by how much the defect would swell the crystal at a fixed shape (which the bulk modulus also assumes), from the cell's pressure. The strain energy is roughly what that swelling would take off the solution energy, and hasn't been taken off.", "known_errors": "These solution energies haven't been checked against measurements. In tests, a final mesh 1.6 times as dense moved 9 solution energies by 0.03 eV on average (0.9% of their size, and 0.06 eV at most). Cells of twice the size moved 15 solution energies by 0.05 eV on average (1.4% of their size, and 0.19 eV at most). VASP in our DFT code's place moved 9 solution energies by 0.01 eV on average (0.3% of their size, and 0.03 eV at most).", "host": {"name": "Ti₃SiC₂", "structure": "layered MAX phase", "space_group": "P6_3/mmc (194)", "r²SCAN lattice constants, Å": [3.067, 3.067, 17.681], "r²SCAN bulk modulus, GPa": 193, "supercell": "192 sites, at least 12.27 Å from their images", "formation energy, eV per atom": {"r²SCAN": -0.97, "PBEsol": -0.93, "RPBE": -0.86, "optB86b-vdW": -0.93}, "r²SCAN mean Bader charges, e": {"Ti": 1.62, "Si": -1.04, "C": -1.92}}, "sites": {"on the Ti site": {"solution energy, eV": {"against pure Ti": {"r²SCAN": 4.5, "PBEsol": 4.95, "RPBE": 4.48, "optB86b-vdW": 4.68}}, "agreement": "r²SCAN, PBEsol, RPBE and optB86b-vdW put it from 4.48 to 4.95 eV, a spread of 10% of r²SCAN's value.", "in r²SCAN": {"guest's nearest atoms' distances, Å": {"C": [2.41, 2.41, 2.41], "Si": [2.83, 2.83, 2.85], "Ti": [3.1, 3.1, 3.1, 3.1, 3.11, 3.11]}, "guest's Bader charge, e": 0.79, "guest's Bader volume, Å³": 7.2, "guest's moment, μB": 0.0, "relaxation volume, Å³": 8.9, "those distances in the perfect crystal, Å": {"C": [2.09, 2.09, 2.09], "Si": [2.7, 2.7, 2.7]}, "guest's distance from the site, Å": 0.42, "largest move of a host atom, Å": 0.56, "strain energy of the fixed cell, eV": 0.02, "atoms around the guest (x y z from it, Å)": "C 1.59 0.92 1.55; C -0.01 -1.84 1.55; C -1.60 0.92 1.55; Si -1.99 -1.15 -1.65; Si 0.00 2.30 -1.65; Si 2.01 -1.16 -1.64; Ti 3.06 0.02 0.47; Ti 1.51 -2.67 0.47; Ti 1.55 2.65 0.47; Ti -1.52 -2.67 0.47; Ti -1.56 2.65 0.46; Ti -3.07 0.02 0.46; Ti 1.51 -0.87 2.79; Ti -0.01 1.75 2.79; Ti -1.52 -0.87 2.79", "each Wyckoff site's energy over the lowest, with the quicker settings, eV": [["2a", 1.81], ["4f", 0.0]]}}, "on the Si site": {"solution energy, eV": {"against pure Si": {"r²SCAN": 2.75, "PBEsol": 3.14, "RPBE": 2.84, "optB86b-vdW": 2.92}}, "agreement": "r²SCAN, PBEsol, RPBE and optB86b-vdW put it from 2.75 to 3.14 eV, a spread of 14% of r²SCAN's value.", "in r²SCAN": {"guest's nearest atoms' distances, Å": {"Ti": [2.8, 2.8, 2.8, 2.8, 2.8, 2.8], "Si": [3.02, 3.03, 3.03, 3.03, 3.03, 3.03], "C": [3.61, 3.61, 3.61, 3.61, 3.61, 3.61]}, "guest's Bader charge, e": 0.69, "guest's Bader volume, Å³": 7.7, "guest's moment, μB": 0.1, "relaxation volume, Å³": 7.9, "those distances in the perfect crystal, Å": {"Ti": [2.7, 2.7, 2.7, 2.7, 2.7, 2.7], "Si": [3.07, 3.07, 3.07, 3.07, 3.07, 3.07]}, "guest's distance from the site, Å": 0.0, "largest move of a host atom, Å": 0.12, "strain energy of the fixed cell, eV": 0.02, "atoms around the guest (x y z from it, Å)": "Ti 0.00 -1.84 -2.11; Ti -1.59 0.92 -2.11; Ti 1.59 0.92 2.11; Ti 1.59 0.92 -2.11; Ti -1.59 0.92 2.11; Ti 0.00 -1.84 2.11; Si 1.60 2.57 0.00; Si -1.42 -2.67 0.00; Si 1.43 -2.67 0.00; Si 3.03 0.10 0.00; Si -1.62 2.57 0.00; Si -3.03 0.11 0.00"}}, "added, as an interstitial": {"solution energy, eV": {"r²SCAN": 3.69, "PBEsol": 3.89, "RPBE": 3.76, "optB86b-vdW": 3.93}, "agreement": "r²SCAN, PBEsol, RPBE and optB86b-vdW put it from 3.69 to 3.93 eV, a spread of 7% of r²SCAN's value.", "in r²SCAN": {"form": "The guest is on a site of Si, 0.09 Å from its centre. Empty or shared site: Si (3.0 Å from the guest). An atom of Si (3.1 Å from the guest) lies off the sites, 2.36 Å from an atom of Si. An atom of Si (4.3 Å from the guest) lies off the sites, 2.31 Å from an atom of Si.", "guest's nearest atoms' distances, Å": {"Ti": [2.77, 2.77, 2.79, 2.79, 2.85, 2.85], "Si": [2.97, 3.03, 3.04, 3.04, 3.06, 3.11], "C": [3.55, 3.55]}, "guest's Bader charge, e": 0.69, "guest's Bader volume, Å³": 7.8, "guest's moment, μB": 0.08, "relaxation volume, Å³": 17.1, "atoms around the guest (x y z from it, Å)": "Ti 1.58 -0.79 2.14; Ti 1.58 -0.79 -2.14; Ti -1.62 -0.83 -2.11; Ti -1.62 -0.83 2.11; Ti -0.02 1.90 2.13; Ti -0.02 1.90 -2.13; Si -1.72 -2.43 0.00; Si -1.43 2.67 0.00; Si -3.04 0.01 0.00; Si 1.38 2.71 0.00; Si 3.03 0.42 0.00; Si 2.47 -1.89 0.00", "strain energy of the fixed cell, eV": 0.08}}}, "run_times": ["r²SCAN relaxation of the perfect supercell, in our DFT code (192 atoms): 189 s on 16 vCPUs (AMD EPYC).", "r²SCAN single points at the full cutoff, on the fine mesh with a search for lower electronic states, and on the coarse mesh, in our DFT code (192 atoms): 1,131 s on 32 vCPUs (AMD EPYC).", "single points in PBEsol, RPBE, optB86b-vdW, in our DFT code (192 atoms): 349 s on 8 vCPUs (AMD EPYC).", "relaxations of a reference crystal or molecule in each functional, in our DFT code, 10 runs (2 to 12 atoms): 4 to 38 s each on 8 vCPUs (AMD EPYC).", "a search for single sites' forms with the learned potential PET-OMat-S 1.0, which only proposes structures, 2 runs (192 atoms): 106 to 142 s each on 4 vCPUs (AMD EPYC).", "r²SCAN relaxations of one site, in our DFT code, 2 runs (192 atoms): 240 to 474 s each on 8 vCPUs (AMD EPYC 9755, Intel Xeon 6975P-C).", "r²SCAN single points at the full cutoff, on the fine mesh with a search for lower electronic states, and on the coarse mesh, in our DFT code, 10 runs (192 to 193 atoms): 51 to 114 s each on one H100.", "single points in PBEsol, RPBE, optB86b-vdW, in our DFT code, 3 runs (192 to 193 atoms): 17 to 158 s each on one H100.", "a search for forms and paths with the learned potential PET-OMat-S 1.0, which only proposes structures, 2 runs (193 atoms): 1,936 to 2,096 s each on 8 vCPUs (AMD EPYC).", "a stretch of the search for the lowest path, which is many r²SCAN relaxations and elastic bands, in our DFT code (193 atoms): 1,669 s on one H100."]}